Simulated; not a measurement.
{"subject": "Diffusion of H along the Σ3 (111)[1-10] symmetric tilt boundary of W (bcc)", "series": ["Solutes and the host's own atoms diffusing along the Σ3 (111)[1-10] symmetric tilt boundary of W (bcc), in which the moving element changes", "Diffusion of H along grain boundaries of W (bcc), in which the boundary changes", "Diffusion of H along the Σ3 (111)[1-10] symmetric tilt boundary of metals, in which the host changes"], "method": "Plane-wave PAW r²SCAN, at a cutoff of 510 eV, with no spin–orbit coupling, zero-point energy, tunnelling or entropy. The periodic cell has 120 sites and one defect, 9.0 Å from its images. Its size is fixed, as are the atoms at its second boundary, 14.1 Å away. The perfect crystal's cell has 128 sites, and meshes that are about as dense. A learned potential proposed the defect's forms and the hops between them, some of several atoms at once, within about 4.5 Å of the boundary. An optimiser of ours then relaxed on r²SCAN's forces the forms that might be lowest, and the forms and saddles of the lowest routes, aiming at 0.03 eV/Å, on 6 k-points and with a Gaussian smearing of 0.25 eV. Those runs had no spin. Hops in which atoms pass from site to site in a ring round the cell were left out. Each relaxed hop was traced from end to end, in steps that move no atom by more than about 0.7 Å, so a short one may have no points but its ends and its top. No frequencies were calculated. Each energy is a single point on 30 k-points, with a search for lower electronic states, extrapolated from a smearing of 0.15 eV. There the program solves a few k-points and interpolates to the rest, and the search's trials take a coarser mesh. The other methods are such single points on r²SCAN's deciding structures, on 30 k-points, scaled to their own volume of W: PBEsol (480 eV, lengths × 0.9952) and RPBE (480 eV, lengths × 1.0091). Lengths, charges and moments are r²SCAN's. A route is a chain of hops that carries H on without end, at least partly along the named direction, and its migration barrier is its highest point over that defect's lowest form. Each activation energy counts from the lowest state in its own cell, so where the boundary binds the mover it can have a higher one than the crystal and still carry more. An activation energy adds the cost of forming that defect from the lowest state of H in the same cell, with the host's atoms taken from or given to the perfect crystal. H was made to travel only as an interstitial.", "known_errors": "In random cases without a gap, a second search, twice as hard and on another potential, changed the easiest direction's value by 0.03 eV on average (2% of the mean value), and by over 0.1 eV in 4 of 32, and the other direction's by 0.02 eV on average (1% of the mean value), and by over 0.1 eV in 3 of 32. In tests, mostly of metals' grain boundaries, a new search in a cell of about twice the area changed the easiest direction's value by 0.15 eV on average (8% of the mean value), and by over 0.1 eV in 7 of 12, and the other direction's by 0.13 eV on average (6% of the mean value), and by over 0.1 eV in 3 of 11. One ordered boundary or interface at 0 K isn't a real one, which is more disordered and has many routes.", "lab_check": "This sort missed its lab check, of activation energies in metals. Differences between guests in one metal were off by 0.41 eV, or 148% of their measured size. Differences between metals' self-diffusion were off by 0.50 eV, or 54% of their measured size. Most guests' measurements are of the triple product, which includes segregation, and were compared with the route's top over the guest in the perfect crystal. The median of three of our higher-energy boundaries stood for a polycrystal. Each was taken in its easiest direction, though a real polycrystal needs the harder ones too.", "clean_boundary": {"method": "r²SCAN", "crystal": "bcc", "sigma": 3, "disorientation_deg": 60.0, "energy_J_m2": 2.584, "excess_volume_A": 0.36, "work_of_separation_J_m2": 5.09, "roomiest_hole_radius_A": 2.16, "roomiest_hole_radius_in_the_bulk_A": 1.77, "repeat_in_coincidence_cells": 1, "found_by": "A search of 3,312 trials on interatomic potentials, ranked by the learned PET-MAD, varied the grains' slide, the boundary's number of atoms and its repeat, at the crystal's composition. r²SCAN relaxed the lowest candidates, and this is the lowest of those that ended soundly, or the simplest that ties with it. Another form lies within 3% of its energy."}, "in_the_perfect_crystal": [{"defect": "H on a site", "searched": {"PET-MAD": {"starts": 7, "forms": 2}, "r²SCAN": {"forms": 2}}, "forms": [{"form": "A", "H": {"neighbours_A": {"W": [1.87, 2.23, 2.26, 2.26, 2.28]}, "next_atom_beyond_those_A": 3.38, "Voronoi_volume_A3": 13.8, "from_the_nearest_W_site_A": 1.29, "Bader_charge_e": -0.4}, "over_the_lowest_form_eV": {"r²SCAN": 0.0}}], "lowest_form_over_the_lowest_state_of_H_here_eV": {"r²SCAN": 2.3, "PBEsol": 2.12, "RPBE": 2.0}}, {"defect": "H as an interstitial", "searched": {"PET-MAD": {"starts": 18, "forms": 1, "paths": 11}, "r²SCAN": {"forms": 1, "paths": 1}}, "forms": [{"form": "A", "H": {"neighbours_A": {"W": [1.83, 1.83, 1.84, 1.84]}, "next_atom_beyond_those_A": 2.86, "Voronoi_volume_A3": 8.8, "Bader_charge_e": -0.59}, "over_the_lowest_form_eV": {"r²SCAN": 0.0}}], "lowest_form_over_the_lowest_state_of_H_here_eV": {"r²SCAN": 0.0, "PBEsol": 0.0, "RPBE": 0.0}, "main_hops": [{"hop": 1, "between_forms": ["A", "A"], "atoms_that_move_A": [["H", 1.11]], "H_at_the_top": {"neighbours_A": {"W": [1.77, 1.77, 1.79]}, "next_atom_beyond_those_A": 2.31, "Voronoi_volume_A3": 8.9, "Bader_charge_e": -0.57}, "top_over_its_two_ends_eV": {"r²SCAN": [0.22, 0.22]}, "top_over_the_lowest_form_eV": {"r²SCAN": 0.22}}], "lowest_route_in_any_direction": {"hops_in_a_repeat": 4, "repeat_A": 3.17, "highest_hop": 1, "migration_barrier_eV": {"r²SCAN": 0.22, "PBEsol": 0.21, "RPBE": 0.2}}}], "at_the_boundary": [{"defect": "H on a site", "searched": {"PET-MAD": {"starts": 21, "forms": 7}, "r²SCAN": {"forms": 2}}, "forms": [{"form": "A", "H": {"height_A": 0.18, "neighbours_A": {"W": [1.92, 1.94, 1.99]}, "next_atom_beyond_those_A": 2.35, "Voronoi_volume_A3": 12.7, "from_the_nearest_W_site_A": 1.91, "Bader_charge_e": -0.51}, "over_the_lowest_form_eV": {"r²SCAN": 0.0}}, {"form": "B", "H": {"height_A": 0.8, "neighbours_A": {"W": [1.85, 1.96, 2.03]}, "next_atom_beyond_those_A": 2.61, "Voronoi_volume_A3": 12.9, "from_the_nearest_W_site_A": 1.19, "Bader_charge_e": -0.49}, "over_the_lowest_form_eV": {"r²SCAN": 0.03}}], "lowest_form_over_the_lowest_state_of_H_here_eV": {"r²SCAN": 1.62, "PBEsol": 1.6, "RPBE": 1.52}}, {"defect": "H as an interstitial", "searched": {"PET-MAD": {"starts": 43, "forms": 7, "paths": 55}, "r²SCAN": {"forms": 1, "paths": 2, "further_tops_looked_at": 2}}, "forms": [{"form": "A", "H": {"height_A": 0.0, "neighbours_A": {"W": [2.0, 2.0, 2.08, 2.29, 2.3, 2.46]}, "next_atom_beyond_those_A": 3.36, "Voronoi_volume_A3": 11.2, "Bader_charge_e": -0.44}, "over_the_lowest_form_eV": {"r²SCAN": 0.0}}], "lowest_form_over_the_lowest_state_of_H_here_eV": {"r²SCAN": 0.0, "PBEsol": 0.0, "RPBE": 0.0}, "main_hops": [{"hop": 1, "between_forms": ["A", "A"], "atoms_that_move_A": [["H", 1.87]], "H_at_the_top": {"height_A": 0.03, "neighbours_A": {"W": [1.89, 2.1, 2.15]}, "next_atom_beyond_those_A": 2.62, "Voronoi_volume_A3": 11.8, "Bader_charge_e": -0.39}, "top_over_its_two_ends_eV": {"r²SCAN": [0.32, 0.32]}, "top_over_the_lowest_form_eV": {"r²SCAN": 0.32}}, {"hop": 2, "between_forms": ["A", "A"], "atoms_that_move_A": [["H", 2.65]], "H_at_the_top": {"height_A": 0.0, "neighbours_A": {"W": [1.72, 1.76, 1.77]}, "next_atom_beyond_those_A": 3.02, "Voronoi_volume_A3": 11.7, "Bader_charge_e": -0.55}, "top_over_its_two_ends_eV": {"r²SCAN": [0.68, 0.68]}, "top_over_the_lowest_form_eV": {"r²SCAN": 0.68}}], "lowest_route_along_[1-10]": {"hops_in_a_repeat": 2, "repeat_A": {"[1-10]": 2.24, "[11-2]": 3.88}, "highest_hop": 2, "migration_barrier_eV": {"r²SCAN": 0.68, "PBEsol": 0.81, "RPBE": 0.65}}, "lowest_route_along_[11-2]": {"hops_in_a_repeat": 2, "repeat_A": {"[1-10]": 2.24, "[11-2]": 3.88}, "highest_hop": 2, "migration_barrier_eV": {"r²SCAN": 0.68, "PBEsol": 0.81, "RPBE": 0.65}}}], "result": {"in the perfect crystal": {"carried_in_r²SCAN_by": "H as an interstitial", "activation_energy_eV": {"r²SCAN": 0.22, "PBEsol": 0.21, "RPBE": 0.2}}, "along [1-10]": {"carried_in_r²SCAN_by": "H as an interstitial", "activation_energy_eV": {"r²SCAN": 0.68, "PBEsol": 0.81, "RPBE": 0.65}}, "along [11-2]": {"carried_in_r²SCAN_by": "H as an interstitial", "activation_energy_eV": {"r²SCAN": 0.68, "PBEsol": 0.81, "RPBE": 0.65}}, "segregation_energy_eV_negative_if_bound": {"r²SCAN": -1.18, "PBEsol": -1.21, "RPBE": -1.11}, "easiest_top_over_the_lowest_state_in_the_perfect_crystal_eV": {"r²SCAN": -0.49, "PBEsol": -0.39, "RPBE": -0.45}, "easiest_direction_less_the_perfect_crystal_eV": {"r²SCAN": 0.46, "PBEsol": 0.61, "RPBE": 0.45}, "agreement": "The methods agree on the sign. In r²SCAN, PBEsol and RPBE the activation energy is higher along the boundary. They span 0.16 eV, or 26% of the largest.", "with_the_segregation_energy_counted": {"about": "That difference plus the segregation energy is the change in the activation energy of the flux of H, while it's dilute and in equilibrium with the perfect crystal. A strongly bound one soon fills its sites, and then gains less.", "easiest_direction_less_the_perfect_crystal_eV": {"r²SCAN": -0.71, "PBEsol": -0.6, "RPBE": -0.65}, "agreement": "The methods agree on the sign. In r²SCAN, PBEsol and RPBE that flux has a lower activation energy along the boundary. They span 0.11 eV, or 15% of the largest."}, "log10_rates": {"about": "The common logarithm of (kT/h) exp(−E/kT), per second, with that activation energy as E. The prefactor is assumed, and entropies and correlation are left out, so it may be off by a few powers of ten.", "at_100_C": {"easiest direction": {"r²SCAN": 3.7, "PBEsol": 2.0, "RPBE": 4.1, "spread": 2.1}, "perfect crystal": {"r²SCAN": 9.9, "PBEsol": 10.1, "RPBE": 10.2, "spread": 0.3}}, "at_400_C": {"easiest direction": {"r²SCAN": 8.1, "PBEsol": 7.1, "RPBE": 8.3, "spread": 1.2}, "perfect crystal": {"r²SCAN": 11.5, "PBEsol": 11.6, "RPBE": 11.6, "spread": 0.1}}}}, "structures": {"of": "H as an interstitial, at the boundary, relaxed in r²SCAN", "cell_A": [[8.9633, 0.0, 0.0], [4.4816, 7.7624, 0.0], [0.0, 0.0, 28.1601]], "boundary_at_z_A": 14.08, "symbols": "W W W W W W W W W W W W W W W W W W W W W W W W W W W W W W W W W W W W W W W W W W W W W W W W W W W W W W W W W W W W W W W W W W W W W W W W W W W W W W W W W W W W W W W W W W W W W W W W W W W W W W W W W W W W W W W W W W W W W W W W H", "lowest_form_A": [[0.0, 0.0, 0.0], [4.48, 2.59, 1.24], [2.24, 1.29, 2.0], [2.24, 1.29, 26.16], [4.48, 2.59, 26.92], [2.24, 3.88, 0.0], [6.72, 6.47, 1.24], [4.48, 5.18, 2.0], [4.48, 5.18, 26.16], [6.72, 6.47, 26.92], [4.48, 0.0, 0.0], [8.96, 2.59, 1.24], [6.72, 1.29, 2.0], [6.72, 1.29, 26.16], [8.96, 2.59, 26.92], [6.72, 3.88, 0.0], [11.2, 6.47, 1.24], [8.96, 5.18, 2.0], [8.96, 5.18, 26.16], [11.2, 6.47, 26.92], [0.0, -0.0, 2.9], [4.48, 2.59, 3.86], [2.24, 1.29, 4.75], [0.0, -0.0, 5.66], [4.48, 2.58, 6.58], [2.24, 1.29, 7.49], [0.0, -0.0, 8.42], [4.48, 2.58, 9.33], [2.24, 1.29, 10.21], [0.0, -0.01, 11.18], [4.49, 2.58, 12.05], [2.23, 1.28, 12.82], [-0.01, -0.01, 14.08], [2.23, 1.27, 15.34], [4.49, 2.58, 16.11], [0.0, -0.01, 16.98], [2.24, 1.28, 17.95], [4.48, 2.58, 18.83], [-0.0, -0.0, 19.74], [2.24, 1.29, 20.67], [4.48, 2.58, 21.58], [-0.0, -0.0, 22.5], [2.24, 1.29, 23.41], [4.48, 2.58, 24.3], [-0.0, -0.0, 25.26], [2.24, 3.88, 2.9], [6.72, 6.47, 3.86], [4.48, 5.17, 4.75], [2.24, 3.88, 5.66], [6.72, 6.46, 6.59], [4.48, 5.17, 7.49], [2.24, 3.88, 8.42], [6.72, 6.46, 9.33], [4.48, 5.17, 10.22], [2.24, 3.88, 11.17], [6.72, 6.46, 12.08], [4.49, 5.17, 12.84], [2.24, 3.89, 14.08], [4.48, 5.17, 15.32], [6.72, 6.46, 16.08], [2.24, 3.87, 16.99], [4.48, 5.17, 17.94], [6.72, 6.46, 18.83], [2.24, 3.88, 19.74], [4.48, 5.17, 20.67], [6.72, 6.46, 21.57], [2.24, 3.88, 22.5], [4.48, 5.17, 23.41], [6.72, 6.47, 24.3], [2.24, 3.88, 25.26], [4.48, -0.0, 2.9], [8.96, 2.58, 3.86], [6.72, 1.29, 4.75], [4.48, -0.0, 5.66], [8.96, 2.58, 6.59], [6.72, 1.29, 7.49], [4.48, -0.0, 8.42], [8.96, 2.58, 9.33], [6.73, 1.29, 10.22], [4.48, -0.01, 11.18], [8.96, 2.58, 12.08], [6.72, 1.29, 12.84], [4.49, -0.02, 14.08], [6.72, 1.29, 15.32], [8.96, 2.58, 16.08], [4.48, -0.01, 16.98], [6.72, 1.29, 17.94], [8.96, 2.58, 18.83], [4.48, -0.0, 19.74], [6.72, 1.29, 20.67], [8.96, 2.58, 21.57], [4.48, -0.0, 22.5], [6.72, 1.29, 23.41], [8.96, 2.58, 24.3], [4.48, -0.0, 25.26], [6.72, 3.88, 2.9], [11.2, 6.47, 3.86], [8.96, 5.17, 4.75], [6.72, 3.88, 5.66], [11.2, 6.46, 6.59], [8.96, 5.17, 7.49], [6.72, 3.88, 8.42], [11.21, 6.46, 9.33], [8.96, 5.17, 10.22], [6.73, 3.88, 11.17], [11.21, 6.46, 12.08], [8.97, 5.17, 12.84], [6.72, 3.87, 14.08], [8.96, 5.17, 15.32], [11.2, 6.46, 16.08], [6.72, 3.88, 16.99], [8.96, 5.17, 17.94], [11.2, 6.46, 18.83], [6.72, 3.88, 19.74], [8.96, 5.17, 20.67], [11.2, 6.46, 21.57], [6.72, 3.88, 22.5], [8.96, 5.17, 23.41], [11.2, 6.47, 24.3], [6.72, 3.88, 25.26], [3.47, 2.21, 14.08]], "top_of_the_easiest_route_A": [[0.0, 0.0, 0.0], [4.48, 2.59, 1.24], [2.24, 1.29, 2.0], [2.24, 1.29, 26.16], [4.48, 2.59, 26.92], [2.24, 3.88, 0.0], [6.72, 6.47, 1.24], [4.48, 5.18, 2.0], [4.48, 5.18, 26.16], [6.72, 6.47, 26.92], [4.48, 0.0, 0.0], [8.96, 2.59, 1.24], [6.72, 1.29, 2.0], [6.72, 1.29, 26.16], [8.96, 2.59, 26.92], [6.72, 3.88, 0.0], [11.2, 6.47, 1.24], [8.96, 5.18, 2.0], [8.96, 5.18, 26.16], [11.2, 6.47, 26.92], [0.0, -0.0, 2.9], [4.48, 2.59, 3.86], [2.24, 1.29, 4.74], [0.0, -0.0, 5.65], [4.48, 2.58, 6.58], [2.24, 1.29, 7.48], [-0.0, -0.0, 8.41], [4.48, 2.58, 9.32], [2.24, 1.29, 10.19], [0.0, -0.01, 11.16], [4.49, 2.58, 12.06], [2.2, 1.31, 12.79], [-0.01, -0.02, 14.08], [2.19, 1.31, 15.37], [4.49, 2.58, 16.1], [0.0, -0.01, 17.0], [2.24, 1.29, 17.97], [4.48, 2.58, 18.84], [-0.0, -0.0, 19.75], [2.24, 1.29, 20.68], [4.48, 2.58, 21.58], [-0.0, -0.0, 22.51], [2.24, 1.29, 23.42], [4.48, 2.59, 24.3], [-0.0, -0.0, 25.26], [2.24, 3.88, 2.9], [6.72, 6.47, 3.86], [4.48, 5.17, 4.74], [2.24, 3.88, 5.65], [6.72, 6.47, 6.58], [4.48, 5.17, 7.48], [2.24, 3.88, 8.41], [6.72, 6.46, 9.32], [4.49, 5.17, 10.21], [2.24, 3.87, 11.16], [6.72, 6.45, 12.06], [4.49, 5.17, 12.83], [2.24, 3.89, 14.08], [4.48, 5.17, 15.33], [6.72, 6.45, 16.1], [2.24, 3.87, 17.0], [4.48, 5.17, 17.95], [6.72, 6.46, 18.84], [2.24, 3.88, 19.75], [4.48, 5.17, 20.68], [6.72, 6.47, 21.58], [2.24, 3.88, 22.51], [4.48, 5.17, 23.42], [6.72, 6.47, 24.3], [2.24, 3.88, 25.26], [4.48, -0.0, 2.9], [8.96, 2.59, 3.86], [6.72, 1.29, 4.74], [4.48, -0.0, 5.65], [8.96, 2.58, 6.58], [6.72, 1.29, 7.48], [4.48, -0.0, 8.41], [8.96, 2.58, 9.32], [6.72, 1.29, 10.2], [4.47, -0.0, 11.16], [8.95, 2.59, 12.06], [6.74, 1.29, 12.83], [4.73, -0.15, 14.08], [6.74, 1.29, 15.33], [8.95, 2.59, 16.1], [4.47, -0.0, 17.0], [6.72, 1.29, 17.96], [8.96, 2.58, 18.84], [4.48, -0.0, 19.75], [6.72, 1.29, 20.68], [8.96, 2.58, 21.58], [4.48, -0.0, 22.51], [6.72, 1.29, 23.42], [8.96, 2.59, 24.3], [4.48, -0.0, 25.26], [6.72, 3.88, 2.9], [11.2, 6.47, 3.86], [8.96, 5.17, 4.74], [6.72, 3.88, 5.65], [11.2, 6.47, 6.58], [8.96, 5.17, 7.48], [6.72, 3.88, 8.41], [11.21, 6.46, 9.32], [8.96, 5.17, 10.2], [6.72, 3.88, 11.16], [11.21, 6.46, 12.05], [8.97, 5.15, 12.83], [6.72, 3.88, 14.08], [8.97, 5.15, 15.33], [11.2, 6.46, 16.11], [6.72, 3.88, 17.0], [8.96, 5.17, 17.96], [11.2, 6.46, 18.84], [6.72, 3.88, 19.75], [8.96, 5.17, 20.68], [11.2, 6.47, 21.58], [6.72, 3.88, 22.51], [8.96, 5.17, 23.42], [11.2, 6.47, 24.3], [6.72, 3.88, 25.26], [3.24, 0.71, 14.08]]}, "run_times": ["search for forms and paths on the learned potential PET-MAD, 9 runs (120 to 129 atoms): 2 to 263 s each on 8 vCPUs (AMD EPYC, Intel Xeon).", "search for forms and paths on the learned potential PET-MAD (121 atoms): 381 s on 16 vCPUs (Intel Xeon).", "force constants on the learned potential PET-MAD, from which DFT's optimiser starts, 3 runs (120 to 121 atoms): 42 to 64 s each on 8 vCPUs (AMD EPYC).", "r²SCAN relaxations of forms, paths and saddles in the DFT code, 3 runs (120 to 121 atoms): 27 to 42 s each on one H100.", "r²SCAN single point, with a search for lower electronic states, in the DFT code, 6 runs (120 to 128 atoms): 535 to 1,316 s each on 16 vCPUs (AMD EPYC, AMD EPYC 9755, Intel Xeon, Intel Xeon 6975P-C).", "PBEsol stresses of the perfect crystal, for its lattice, in the DFT code (1 atoms): 4 s on 16 vCPUs (AMD EPYC).", "PBEsol single point, with a search for lower electronic states, in the DFT code, 5 runs (120 to 121 atoms): 25 to 32 s each on one H100.", "RPBE stresses of the perfect crystal, for its lattice, in the DFT code (1 atoms): 5 s on 16 vCPUs (AMD EPYC).", "RPBE single point, with a search for lower electronic states, in the DFT code, 5 runs (120 to 121 atoms): 27 to 30 s each on one H100.", "r²SCAN single point, with a search for lower electronic states, in the DFT code, 4 runs (120 to 129 atoms): 36 to 47 s each on one H100.", "r²SCAN relaxations of forms, paths and saddles in the DFT code, 3 runs (128 to 129 atoms): 517 to 1,057 s each on 8 vCPUs (AMD EPYC 9755).", "PBEsol single point, with a search for lower electronic states, in the DFT code, 4 runs (128 to 129 atoms): 151 to 413 s each on 16 vCPUs (Intel Xeon).", "RPBE single point, with a search for lower electronic states, in the DFT code, 4 runs (128 to 129 atoms): 161 to 369 s each on 16 vCPUs (AMD EPYC, Intel Xeon)."]}